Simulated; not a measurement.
{"formula": "LiRa2ReO6", "space_group": "Fm-3m", "property": "band gap", "method": {"name": "HSE06, without phonons or spin–orbit coupling, but for the values that name the coupling", "program": "dft", "known_error": "In our tests on 25 oxides of early transition metals to which it gave 2 to 4 eV, HSE06 missed the measured gap, mostly an edge of absorption, by 0.4 eV on average, and was usually too wide."}, "notes": ["The change that spin–orbit coupling makes to the gap is from HSE06 made self-consistent with it.", "The remaining notes are on the crystal's structure and ground state.", "Nearly all the compounds of Ra from which the hull is built are copies of like elements' compounds, so a missing competing phase is likelier than usual."], "values": {"band_gap_eV": 3.32, "gap_type": "indirect, but nearly direct", "valence_top_at": "Γ", "conduction_bottom_at": "X", "least_direct_gap_eV": 3.34, "least_direct_gap_at": "X", "band_gap_with_spin_orbit_eV": 3.24, "gap_type_with_spin_orbit": "indirect", "least_direct_gap_with_spin_orbit_eV": 3.32}, "structure": {"cell": {"a": 8.289}, "sites": [["Li", "4a", 0, 0, 0], ["Ra", "8c", 0.25, 0.25, 0.25], ["Re", "4b", 0.5, 0.5, 0.5], ["O", "24e", 0.2725, 0, 0]], "relaxed_in": "r²SCAN", "starting_structure": "a guess, made by putting other elements into another crystal's structure, with its cell estimated from like compounds, by learned potentials and a fit to DFT's volumes"}, "ground_state": {"method": "r²SCAN", "program": "dft", "energy_above_hull_meV_per_atom": 0, "band_gap_eV": 2.39, "band_gap_with_spin_orbit_eV": 2.34, "magnetic_order": "none"}, "run_times": {"this_property": ["HSE06 single point (10 atoms, 4×4×4 k-mesh): 11 s on 16 vCPUs (Intel Xeon).", "HSE06 single point with band energies (10 atoms, 3×3×3 k-mesh, bands at 2 k-points): 2.6 min on 16 vCPUs (Intel Xeon).", "HSE06+SOC single point with band energies (10 atoms, 3×3×3 k-mesh, bands at 2 k-points): 9.3 min on 32 vCPUs (Intel Xeon).", "Together these used 5.7 vCPU-hours."]}}